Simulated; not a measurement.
{"reaction": "Cu(P(CH3)3)(acac) + SiH3N(CH3)2 → Cu(N(CH3)2)(P(CH3)3) + SiH3OC(CH3)(CHC(CH3)(O))", "what": "Exchange of ligands in the gas: acac on Cu changes places with N(CH3)2 on the Si of SiH3N(CH3)2.", "abbreviations": {"acac": "acetylacetonate, C5H7O2"}, "about": "One reaction of two uncharged molecules in the gas. The first is a precursor for atomic layer or chemical vapour deposition, a fragment of one or the product of its earlier exchanges, and the other a co-reactant, etchant, by-product or radical that it may meet. Such reactions run where doses overlap, and are only analogues of those on a surface. The reaction was listed by rule, so the same pair may react faster in another way, and its molecules may never have been made. Each is taken as a monomer, though some, such as BH3 and many of Al's, dimerise. Formulas show which atoms are joined, and no multiple bonds.", "method": {"program": "PySCF 2.15.1, in Gaussian basis sets with density fitting. Elements beyond Kr have scalar-relativistic core potentials, and lighter ones no relativity.", "search": "The learned potential OrbMol-v2 searched each molecule's shapes, conformers and spins. It sought the path from random guesses with the bonds half made, and by drawing the free molecules together, and followed each saddle down on both sides. Isomers of one complex are taken to interconvert freely.", "structures": "The lowest few forms of each molecule and the lowest path's saddles were relaxed in ωB97X-D3(BJ), in def2-TZVP with def2-SVP on C and H. So were that path's intermediates, and the reactants' complex and the deepest one where the potential binds them by over 34 kJ/mol, in one whole spin. That functional also gave the harmonic vibrations (by finite differences), the dipoles, the Mayer bond orders and the Hirshfeld charges, whose free atoms are spherical, spin-restricted Hartree–Fock ones.", "energies": "Single points on those structures in def2-TZVPD, with no counterpoise correction. ωB97M-V is the main method, and each molecule has the spin that is lowest in it. Open shells are unrestricted, and so is a singlet saddle, pair's complex or molecule with a partly filled d shell, where ωB97X-D3(BJ) finds that lower. Those states were tested for stability only in that functional, from which the others start. The d⁰ molecules of Cr, Ru and Os were tested too, unless a doubt says otherwise, but are taken as open shells only where all four functionals prefer that by 8 kJ/mol or more, since exact exchange favours it. Other singlet molecules are restricted and untested. r²SCAN has no exact exchange, and usually puts barriers too low. Spin–orbit coupling is left out, but for the levels of free O, OH and halogen atoms, which are from separate first-order PBE0 runs in our DFT code.", "thermal_terms": "Ideal gases at 1 bar, of rigid rotors with unscaled harmonic vibrations, each in one conformer. The entropy of modes under about 100 cm⁻¹ is damped by Grimme's formula. All the methods share these terms.", "rates": "Transition-state theory from the free reactants over each saddle, with Eckart's tunnelling. That is in series with their meeting, as hard spheres 5 Å across, and with the products' parting, by detailed balance with such a meeting (or for a single product, with its falling apart at kT/h). They're forward rates, in the limit of high pressure, with any complex in a steady state. An error of 10 kJ/mol changes one eightfold at 300 °C. The shared entropies' error can be tenfold too, and isn't in the spread."}, "known_errors": ["Against measurements on small molecules, ωB97M-V missed three of our five marks. Its reaction enthalpies are off by 7 kJ/mol on average (8%) in 27 cases with no transition metal, which passed, and by 20 (24%) in 14 with one, which missed. Its 16 rates of abstraction are off threefold on average, which passed. Its 12 other rates are off twentyfold, and their changes between like cases by 106%, which missed. The worst are its only two of transition metals: Ti(NMe2)4 with NH3 is ten million times too slow, for no known reason, and Fe(CO)4 with H2, which changes spin, 20,000 times too fast. Its 20 activation energies are off by 7 kJ/mol (42%), which missed. In that order CCSD(T), which lacks that Ti case, is off by 6%, 16%, elevenfold, eightfold and 21%. Four more cases have no calculated rate. Nearly all the rates are of silanes and germanes, and none is of Mo, W, Ru, Rh or Ir, nor of an exchange between centres, a silylation, an addition to an oxo or a transfer of O.", "In 47 random cases with a rate, most of them small, a separate search from other random starts gave one over ten times higher in 1 (2%), by 300,000 times, and over ten times lower in 2.", "DFT refines only the potential's lowest saddle for a stage, unless that fails. "], "molecules": {"Cu(P(CH3)3)(acac)": {"spin": "singlet", "reacting_bonds": ["Cu–O 1.99 Å, order 0.41; summed over that group's 2 donor atoms, 0.83"], "charges_e": ["Cu +0.29"], "dipole_D": 3.92, "symmetry_number": 1}, "SiH3N(CH3)2": {"spin": "singlet", "reacting_bonds": ["Si–N 1.72 Å, order 1.11"], "charges_e": ["Si +0.34"], "dipole_D": 1.06, "symmetry_number": 1}, "Cu(N(CH3)2)(P(CH3)3)": {"spin": "singlet", "reacting_bonds": ["Cu–N 1.83 Å, order 0.92"], "charges_e": ["Cu +0.23"], "dipole_D": 7.28, "symmetry_number": 1}, "SiH3OC(CH3)(CHC(CH3)(O))": {"spin": "singlet", "reacting_bonds": ["Si–O 1.70 Å, order 0.90; summed over that group's 2 donor atoms, 1.13"], "charges_e": ["Si +0.35"], "dipole_D": 3.84, "symmetry_number": 1}}, "reaction_enthalpy_at_298_K_kJ_mol": {"ωB97M-V": 119.8, "PW6B95-D3(BJ)": 118.2, "PBE0-D3(BJ)": 120.6, "r²SCAN-D4": 121.8, "range": "3.6 kJ/mol, 3% of their mean size", "signs": "agree"}, "of_which_zero_point_kJ_mol": -0.2, "reaction_entropy_at_298_K_J_mol_K": 5.5, "ωB97M-V_reaction_free_energy_at_1_bar_kJ_mol": {"100 °C": 117.9, "200 °C": 117.6, "300 °C": 117.4, "400 °C": 117.2}, "paths": [{"whole_spin": "singlet", "tries": 120, "path": "The lowest found. A lower one may exist.", "stages": [{"saddle_between": "the reactants' complex and an intermediate with both the old and the new bonds, by descents on the potential, whose saddle is like this one", "imaginary_mode_cm-1": "195i", "enthalpy_over_the_free_reactants_at_298_K_kJ_mol": {"ωB97M-V": 18.4, "PW6B95-D3(BJ)": 19.8, "PBE0-D3(BJ)": 20.8, "r²SCAN-D4": 20.8, "range": "2.4 kJ/mol, 12% of their mean size", "signs": "agree"}, "of_which_zero_point_kJ_mol": 5.7, "entropy_at_298_K_J_mol_K": -205.2, "parting": ["Cu–O 2.15 Å, order 0.24; summed over that group's 2 donor atoms, 0.32", "Si–N 1.90 Å, order 0.75"], "forming": ["Cu–N 2.02 Å, order 0.41", "Si–O 1.85 Å, order 0.60"], "charge_on_the_first_reactants_atoms_e": 0.26, "structure_Å": "Cu 0.00 0.00 0.00; C 4.59 0.48 0.31; H 4.63 1.23 -0.48; H 5.22 0.78 1.15; H 4.98 -0.45 -0.12; C 3.16 0.28 0.76; O 2.26 -0.02 -0.13; C 2.83 0.41 2.09; H 3.64 0.68 2.78; C 1.54 0.17 2.69; C 1.49 0.26 4.21; H 2.10 -0.55 4.64; H 0.45 0.16 4.56; H 1.92 1.21 4.56; O 0.49 -0.11 2.09; C -2.90 1.52 -1.00; H -3.48 0.95 -0.25; H -3.41 2.48 -1.20; H -2.87 0.93 -1.93; P -1.20 1.76 -0.40; C -1.44 2.90 1.01; H -1.95 2.36 1.82; H -0.46 3.22 1.39; H -2.03 3.79 0.73; C -0.49 2.86 -1.67; H -1.10 3.75 -1.83; H -0.39 2.29 -2.61; H 0.52 3.16 -1.35; C -0.21 -2.19 -2.02; H -1.12 -2.61 -1.57; H -0.50 -1.39 -2.72; H 0.30 -2.98 -2.60; N 0.66 -1.64 -0.98; C 1.05 -2.71 -0.06; H 1.60 -3.51 -0.58; H 1.68 -2.30 0.74; H 0.16 -3.16 0.41; Si 2.19 -0.84 -1.79; H 1.41 0.06 -2.69; H 2.48 -2.17 -2.46; H 3.59 -0.31 -2.02"}, {"no_barrier": "On the potential the free products can fall together into an intermediate with both the old and the new bonds with no barrier. ωB97X-D3(BJ) single points at 21 places on that approach, from +4 to -127 kJ/mol over those molecules in their lowest spins, show none over 4 kJ/mol, though one between two of them wouldn't show, and that functional and basis tend to bind more than ωB97M-V does."}], "lowest_complexes_found": [{"what": "the reactants' complex", "enthalpy_over_the_free_reactants_at_298_K_kJ_mol": {"ωB97M-V": -44.1, "PW6B95-D3(BJ)": -40.2, "PBE0-D3(BJ)": -41.3, "r²SCAN-D4": -45.9, "range": "5.7 kJ/mol, 13% of their mean size", "signs": "agree"}, "entropy_at_298_K_J_mol_K": -189.4, "parting": ["Cu–O 2.05 Å, order 0.34; summed over that group's 2 donor atoms, 0.68", "Si–N 1.74 Å, order 0.98"], "forming": ["Cu–N 2.19 Å, order 0.22", "Si–O 3.77 Å, order 0.00"], "charge_on_the_first_reactants_atoms_e": -0.04}, {"what": "an intermediate with both the old and the new bonds", "enthalpy_over_the_free_reactants_at_298_K_kJ_mol": {"ωB97M-V": 3.0, "PW6B95-D3(BJ)": -1.2, "PBE0-D3(BJ)": 3.6, "r²SCAN-D4": 11.5, "range": "12.7 kJ/mol, of values near zero", "signs": "too near zero to tell"}, "entropy_at_298_K_J_mol_K": -211.4, "parting": ["Cu–O 2.43 Å, order 0.05", "Si–N 1.92 Å, order 0.61"], "forming": ["Cu–N 1.97 Å, order 0.55", "Si–O 1.86 Å, order 0.64; summed over that group's 2 donor atoms, 0.69"], "charge_on_the_first_reactants_atoms_e": 0.24}]}], "rates": {"°C": [100, 200, 300, 400], "log10_rate_constant_cm3_per_molecule_and_s": {"ωB97M-V": [-26.1, -22.5, -20.2, -18.7], "PW6B95-D3(BJ)": [-25.9, -22.4, -20.1, -18.7], "PBE0-D3(BJ)": [-26.2, -22.6, -20.3, -18.9], "r²SCAN-D4": [-26.4, -22.7, -20.4, -18.9], "range": [0.5, 0.3, 0.3, 0.2]}, "ωB97M-V_log10_chance_per_collision": [-16.6, -13.0, -10.8, -9.3], "ωB97M-V_limited_at_300_°C_by": "the products' parting, so this is only a ceiling, and the need to line up can make the real rate far lower", "ωB97M-V_tunnelling_factor_at_the_highest_saddle": [1.0, 1.0, 1.0, 1.0]}, "run_times": ["search over shapes, conformers and spins, with the learned potential OrbMol-v2 (28 atoms): 76 s on 16 vCPUs (AMD EPYC).", "ωB97X-D3(BJ) relaxations and vibrations, and single points in four functionals, in PySCF (28 atoms): 3,054 s on 16 vCPUs (AMD EPYC).", "search over shapes, conformers and spins, with the learned potential OrbMol-v2, 3 runs (13 to 23 atoms): 20 to 99 s each on 4 vCPUs (AMD EPYC).", "ωB97X-D3(BJ) relaxations and vibrations, and single points in four functionals, in PySCF (13 atoms): 245 s on 4 vCPUs (AMD EPYC).", "ωB97X-D3(BJ) relaxations and vibrations, and single points in four functionals, in PySCF, 2 runs (18 to 23 atoms): 952 to 2,365 s each on 8 vCPUs (AMD EPYC, Intel Xeon).", "search for a reaction's path, with the learned potential OrbMol-v2 (41 atoms): 2,689 s on 16 vCPUs (Intel Xeon).", "ωB97X-D3(BJ) saddle search and vibrations, and single points in four functionals, in PySCF (41 atoms): 7,929 s on 32 vCPUs (Intel Xeon).", "ωB97X-D3(BJ) single points along a path, in PySCF (41 atoms): 1,292 s on 32 vCPUs (Intel Xeon).", "ωB97X-D3(BJ) relaxation of a complex, its vibrations, and single points in four functionals, in PySCF, 2 runs (41 atoms): 8,162 to 8,605 s each on 32 vCPUs (Intel Xeon)."]}